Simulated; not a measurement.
{"formula": "LiAc4AuO8", "space_group": "Cmmm", "property": "orbital make-up of the electronic states", "method": {"name": "r²SCAN, with Löwdin's projections of the states", "program": "our DFT code", "known_error": "In our tests on 61 crystals, our DFT code and VASP agreed within 0.05 eV on a centre and 1 point on a share nine times in ten, but another choice of orbitals often changes a share by 10 to 60% of itself, and typically moves a centre by 0.1 eV, or by 0.3 for an early metal's d and 0.7 for a metal's p."}, "notes": ["Our DFT code projects the states on free atoms' orbitals, made orthogonal by Löwdin's method, and our own script averages over energy, so counts and shares are approximate.", "A shell's centre is the mean energy of the middle 80% of its filled states, over all its element's atoms, and its marks are the means around their 10% and 90% points. Its count includes its share of the bonds, so a formally empty shell has one too.", "What a shell has below the lowest energy that is counted, as in the 2s bands of N, O and F, is left out, so its count can be short.", "Energies are from the valence-band top, and states are counted down to −12 eV. A shell may have gaps between its marks, so its centre is a mean and needn't be a level. Weight in a distant band can pull a mark far out, and the centre too.", "The shares of the highest filled and the lowest empty state are means over any states that are degenerate with them. Those within 0.3 eV can differ, since a flatter band nearby can outweigh that state.", "The rest of the states lies in shells that aren't named, such as most elements' outer s, or in no orbital, as between the atoms. Most metals' empty p shells aren't projected on, so their neighbours' counts and shares take in part of that weight.", "The d shell of Ac is wide enough to take in part of the neighbours' states, so its weight in the filled states can be too high.", "The f shell of Ac is empty in the free atom, so its count is mixed in from other states, and its weight in the filled states depends much on the projection.", "r²SCAN puts the empty f levels of Ac too low, so their share of the lowest empty states can be too high.", "These states are calculated without spin–orbit coupling, which would split Au 5d.", "The remaining notes are on the crystal's structure and ground state.", "In our tests on compounds of Rh, Ir, Pd, Pt or Au with oxygen or a halogen, the gap in r²SCAN was typically 30 to 50% narrower than HSE06's, which may itself be too wide."], "structure": {"cell": {"a": 5.905, "b": 13.038, "c": 5.906}, "sites": [["Li", "2a", 0, 0, 0], ["Au", "2c", 0.5, 0, 0.5], ["Ac", "4i", 0, 0.3521, 0], ["Ac", "4j", 0, 0.1486, 0.5], ["O", "8m", 0.25, 0.25, 0.249], ["O", "8o", 0.2562, 0, 0.2566]], "relaxed_in": "r²SCAN", "starting_structure": "a guess, made by putting other elements into another crystal's structure, and relaxing or resizing it with learned potentials"}, "values": {"filled_shells": {"Au 5d": {"electrons_per_atom": 8.8, "centre_eV": -4.32, "lower_mark_eV": -5.6, "upper_mark_eV": -1.0}, "Ac 6d": {"electrons_per_atom": 1.1, "centre_eV": -1.83, "lower_mark_eV": -4.2, "upper_mark_eV": -0.7}, "Ac 5f": {"electrons_per_atom": 0.4, "centre_eV": -1.29, "lower_mark_eV": -5.0, "upper_mark_eV": -0.3}, "O 2p": {"electrons_per_atom": 4.8, "centre_eV": -1.45, "lower_mark_eV": -4.0, "upper_mark_eV": -0.3}}, "shares_within_0.3_eV_of_the_valence_band_top_percent": {"O 2p": 83, "Au 5d": 5, "Ac 5f": 5, "Ac 6d": 2, "the rest": 5}, "shares_within_0.3_eV_of_the_conduction_band_bottom_percent": {"O 2p": 43, "Au 5d": 37, "Ac 6d": 3, "Ac 5f": 2, "the rest": 15}, "shares_of_the_highest_filled_state_percent": {"O 2p": 90, "Ac 5f": 4, "Ac 6d": 1, "the rest": 5}, "shares_of_the_lowest_empty_state_percent": {"O 2p": 39, "Au 5d": 37, "Ac 6d": 4, "Ac 5f": 3, "the rest": 18}}, "ground_state": {"method": "r²SCAN", "program": "our DFT code", "energy_above_hull_meV_per_atom": 0, "magnetic_order": "none"}, "run_times": {"this_property": ["Our DFT code, r²SCAN single point with density of states (14 atoms, 5×5×5 k-mesh, 1,210-point k-mesh for the density of states): 43 s on 16 vCPUs (Intel Xeon)."]}}